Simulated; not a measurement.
{"formula": "La10Al4Ge11", "space_group": "C2/m", "property": "magnetic ground state among collinear orders", "method": {"name": "r²SCAN", "program": "dft", "known_error": "On metals with no moment on V to Ni or in an f shell in our tests, it told rightly whether a magnet has a net moment or is an antiferromagnet in 4 of 7, gave moments to 7 of 18 that have no magnetic order, and made weak magnets' moments several times too large. Its competing phases and elements may have used any of our builds. Put on one zero, their energies agreed within 0.13 meV per atom in nine of ten, but about one magnetic run in fifty ended in another state."}, "notes": ["The moments are spins alone, and a site's is that within a sphere whose radius is about 0.4 of its atom's shortest bond.", "A label such as La1 counts that element's sites, in the structure's order."], "caution": "Some of these results are doubtful; see the notes after them.", "values": {"magnetic_order": "ferromagnetic", "kind_of_order_is_decided_in_this_method": false, "net_moment_μB_per_formula_unit": 1.89, "magnetisation_T": 0.036, "site_moments_μB": {"La1": 0.03, "La2": 0.11, "La3": 0.08, "La5": 0.09}, "spin_polarisation_at_fermi_level_percent": -7, "list_of_orders": [{"order": "parallel spins", "energy_meV_per_magnetic_atom": 0}, {"order": "no moments", "energy_meV_per_magnetic_atom": 9.7}]}, "structure": {"cell": {"a": 11.198, "b": 4.294, "c": 26.262, "beta": 101.67}, "sites": [["La", "4i", 0.0923, 0, 0.1431], ["La", "4i", 0.1264, 0, 0.4584], ["La", "4i", 0.263, 0, 0.7407], ["La", "4i", 0.3479, 0, 0.0562], ["La", "4i", 0.4824, 0, 0.3423], ["Al", "4i", 0.1943, 0, 0.6], ["Al", "4i", 0.4116, 0, 0.2021], ["Ge", "2a", 0, 0, 0], ["Ge", "4i", 0.0237, 0, 0.2563], ["Ge", "4i", 0.1909, 0, 0.8537], ["Ge", "4i", 0.1973, 0, 0.3459], ["Ge", "4i", 0.3632, 0, 0.9384], ["Ge", "4i", 0.411, 0, 0.455]], "relaxed_in": "r²SCAN", "starting_structure": "a guess, made by putting other elements into another crystal's structure, and relaxing or resizing it with learned potentials"}, "ground_state": {"method": "r²SCAN", "program": "dft", "energy_above_hull_meV_per_atom": 72}, "notes_on_the_results": {"notes": ["A rougher run with slight opposed spins ended close enough in energy to parallel spins that those may not be the lowest, so the kind of order isn't decided.", "By their coarse meshes of k-points, the list's energies can be several meV off.", "The polarisation is averaged over about 0.1 eV, and is negative since it favours the minority spin.", "DFT often gives a metal weak moments that the real one lacks, so this one's may not be real.", "This is the lowest state found from eight collinear starts. The list's distances and energies, per magnetic atom, are from rougher runs with fewer k-points, on the structure relaxed from parallel spins. With the two compared states relaxed and with the full k-points, the best other state lies 9.7 meV per magnetic atom higher. Most of the moment lies outside the spheres of the atoms that count as magnetic, so these energies aren't couplings between those atoms' spins. One rougher run, whose opposed spins are slight within the atomic spheres, ended 4.2 meV per magnetic atom above parallel spins, and isn't counted among the other states. So parallel spins may lead by less or not at all. The atoms that count as magnetic here are 3/5 of the La."]}}